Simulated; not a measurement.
{"series": "Paramagnetic defects on a site of Y in bixbyite Y₂O₃, at the charge -2", "what_changes": "what is there (a small v is a vacancy)", "about": "These values are gathered from the members' own records, and the series may have further members that aren't given here. A pair of members is compared in the methods that have both. The methods disagree on it if two put it in opposite orders, each by more than any stated margin, and it's otherwise too close to tell if one is within that margin. Signs are counted likewise. A percentage is null where the mean size is within the margin. Agreement between methods doesn't show that they're right.", "quantities": [{"quantity": "the principal hyperfine coupling of ¹⁷O, for the shell and along the axis where it's largest in HSE06, in MHz", "methods_and_checks": ["These are calculated by DFT in VASP, in HSE06, a dielectric-dependent PBE0, r²SCAN and PBEsol, all at HSE06's static structure, with no spin–orbit coupling. Even in the hybrids, a small isotropic part can be off by tens of per cent or more for that reason, as each record's tests on radicals show. Each cell has one k-point. For the same spin density a coupling goes as 1/S. Against measured couplings, HSE06's median error in size was 7% for nuclei other than transition-metal guests' own, which passed our check, and 39% for those, which missed it: d³ and d⁵ ions were too small, and the d⁷ and d⁸ ions of Co, Ni and Cu too large."], "members": [{"member": "Co_Y, S = 1", "note": "on site 2 of Y's 2 kinds (6 O at a mean 2.28 Å in the crystal)", "HSE06": -10.4, "DD-PBE0": -9.98, "r²SCAN": -13.9, "PBEsol": -16.2}, {"member": "Fe_Y, S = 3/2", "note": "on site 2 of Y's 2 kinds (6 O at a mean 2.28 Å in the crystal)", "HSE06": -5.22, "DD-PBE0": -4.94, "r²SCAN": -7.79, "PBEsol": -9.59}, {"member": "Ni_Y, S = 1/2", "note": "on site 2 of Y's 2 kinds (6 O at a mean 2.28 Å in the crystal); the PAW file's error in its metal's a is large", "HSE06": -31.7, "DD-PBE0": -31.1, "r²SCAN": -37.4, "PBEsol": -43.7}, {"member": "Sn_Y, S = 1/2", "note": "on site 1 of Y's 2 kinds (6 O at a mean 2.28 Å in the crystal); never the lowest charge", "HSE06": -33.4, "DD-PBE0": -33.9, "r²SCAN": -36.6, "PBEsol": -30.2}, {"member": "Zn_Y, S = 1/2", "note": "on site 2 of Y's 2 kinds (6 O at a mean 2.28 Å in the crystal); never the lowest charge", "HSE06": -86.0, "DD-PBE0": -86.7, "r²SCAN": -91.6, "PBEsol": -85.1}, {"member": "v_Y, S = 1/2", "note": "on site 1 of Y's 2 kinds (6 O at a mean 2.28 Å in the crystal); never the lowest charge", "HSE06": -294.0, "DD-PBE0": -298.0, "r²SCAN": -314.0, "PBEsol": -192.0}], "agreement": {"margin": 1.0, "all methods": {"on_each_member's_sign": {"agree": 6, "disagree": 0}, "on_each_pair's_order": {"agree": 14, "disagree": 1}}, "DD-PBE0 against HSE06": {"on_each_member's_sign": {"agree": 6, "disagree": 0}, "on_each_pair's_order": {"agree": 15, "disagree": 0}, "mean_difference": -0.65, "mean_absolute_difference_as_percent_of_the_mean_size": 1.4, "mean_absolute_difference_in_changes_between_members_as_percent_of_their_mean_size": 1.6}, "r²SCAN against HSE06": {"on_each_member's_sign": {"agree": 6, "disagree": 0}, "on_each_pair's_order": {"agree": 14, "disagree": 0, "too_close_to_tell": 1}, "mean_difference": -6.76, "mean_absolute_difference_as_percent_of_the_mean_size": 8.8, "mean_absolute_difference_in_changes_between_members_as_percent_of_their_mean_size": 5.8}, "PBEsol against HSE06": {"on_each_member's_sign": {"agree": 6, "disagree": 0}, "on_each_pair's_order": {"agree": 14, "disagree": 1}, "mean_difference": 14.0, "mean_absolute_difference_as_percent_of_the_mean_size": 27.8, "mean_absolute_difference_in_changes_between_members_as_percent_of_their_mean_size": 36.0}}}, {"quantity": "the principal hyperfine coupling of ⁸⁹Y, for the shell and along the axis where it's largest in HSE06, in MHz", "methods_and_checks": ["These are calculated by DFT in VASP, in HSE06, a dielectric-dependent PBE0, r²SCAN and PBEsol, all at HSE06's static structure, with no spin–orbit coupling. Even in the hybrids, a small isotropic part can be off by tens of per cent or more for that reason, as each record's tests on radicals show. Each cell has one k-point. For the same spin density a coupling goes as 1/S. Against measured couplings, HSE06's median error in size was 7% for nuclei other than transition-metal guests' own, which passed our check, and 39% for those, which missed it: d³ and d⁵ ions were too small, and the d⁷ and d⁸ ions of Co, Ni and Cu too large."], "members": [{"member": "Co_Y, S = 1", "note": "on site 2 of Y's 2 kinds (6 O at a mean 2.28 Å in the crystal)", "HSE06": 5.43, "DD-PBE0": 5.53, "r²SCAN": 3.38, "PBEsol": 4.23}, {"member": "Fe_Y, S = 3/2", "note": "on site 2 of Y's 2 kinds (6 O at a mean 2.28 Å in the crystal)", "HSE06": 6.93, "DD-PBE0": 7.12, "r²SCAN": 4.94, "PBEsol": 4.48}, {"member": "Ni_Y, S = 1/2", "note": "on site 2 of Y's 2 kinds (6 O at a mean 2.28 Å in the crystal); the PAW file's error in its metal's a is large", "HSE06": 3.68, "DD-PBE0": 3.71, "r²SCAN": 4.02, "PBEsol": 3.04}, {"member": "Sn_Y, S = 1/2", "note": "on site 1 of Y's 2 kinds (6 O at a mean 2.28 Å in the crystal); never the lowest charge", "HSE06": -8.33, "DD-PBE0": -8.38, "r²SCAN": -6.63, "PBEsol": -9.66}, {"member": "Zn_Y, S = 1/2", "note": "on site 2 of Y's 2 kinds (6 O at a mean 2.28 Å in the crystal); never the lowest charge", "HSE06": -29.4, "DD-PBE0": -29.5, "r²SCAN": -26.4, "PBEsol": -32.8}, {"member": "v_Y, S = 1/2", "note": "on site 1 of Y's 2 kinds (6 O at a mean 2.28 Å in the crystal); never the lowest charge", "HSE06": 7.89, "DD-PBE0": 7.96, "r²SCAN": 8.02, "PBEsol": 6.53}], "agreement": {"margin": 1.0, "all methods": {"on_each_member's_sign": {"agree": 6, "disagree": 0}, "on_each_pair's_order": {"agree": 11, "disagree": 0, "too_close_to_tell": 4}}, "DD-PBE0 against HSE06": {"on_each_member's_sign": {"agree": 6, "disagree": 0}, "on_each_pair's_order": {"agree": 14, "disagree": 0, "too_close_to_tell": 1}, "mean_difference": 0.04, "mean_absolute_difference_as_percent_of_the_mean_size": 0.9, "mean_absolute_difference_in_changes_between_members_as_percent_of_their_mean_size": 0.8}, "r²SCAN against HSE06": {"on_each_member's_sign": {"agree": 6, "disagree": 0}, "on_each_pair's_order": {"agree": 12, "disagree": 0, "too_close_to_tell": 3}, "mean_difference": 0.188, "mean_absolute_difference_as_percent_of_the_mean_size": 14.9, "mean_absolute_difference_in_changes_between_members_as_percent_of_their_mean_size": 15.6}, "PBEsol against HSE06": {"on_each_member's_sign": {"agree": 6, "disagree": 0}, "on_each_pair's_order": {"agree": 13, "disagree": 0, "too_close_to_tell": 2}, "mean_difference": -1.73, "mean_absolute_difference_as_percent_of_the_mean_size": 16.8, "mean_absolute_difference_in_changes_between_members_as_percent_of_their_mean_size": 7.5}}}]}